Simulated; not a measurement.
{"material": "R-3c Al₂O₃(0001) on P-3m1 Ge₂As₂Te₅(0001)", "family": "junctions of semiconductors and insulators", "design": {"substrate": "Ge2As2Te5", "film": "Al2O3", "fit": 1}, "method": "One abrupt interface between two stoichiometric slabs in vacuum, at 0 K, with the film strained to the substrate. Indices are on the axes of each space group's standard setting. Each crystal was relaxed beforehand in r²SCAN+rVV10 in VASP. The learned potential PET-MAD ranked its faces and endings, and with D3 chose the arrangement, and but for magnetic metals and some other magnets set the film's thinning and inner displacements and each slab's far face, which DFT holds as they are. r²SCAN+rVV10 in our DFT code (PAW, 480 eV, dipole correction) relaxed up to 6 Å on each side of the interface, and the same atoms of each slab alone, for up to three pairs of endings. The values are those of the pair with the highest work of separation less the cost of its two cuts, which is the potential's less what the bare slabs gain in DFT. Band edges are those of the unstrained bulk crystals in HSE06, plus any spin–orbit shift from r²SCAN in VASP, lined up by the atoms' potentials in each slab's middle, and followed to the interface along any field there.", "check_against_measurements": {"summary": "The valence offsets were compared with published measurements on 103 pairs, whatever face was measured, and the conduction offsets on 40, many of them derived from measured gaps. They were 0.91 and 0.93 eV off (root mean square). Half of the valence offsets were within 0.38 eV, but 19 missed by over 1 eV, and the worst by 3.9 eV. Sorted afterwards, those with a face that is said to be made neutral by a partly filled plane, or with a warning of a field, did no better than predicting no change, and those with a gap of over 6 eV were about 1.2 eV off. The work and the dipole are unchecked. About a fifth of the library was added after this comparison: most of its magnets, ordered alloys and semimetals, every crystal of over 24 atoms, and those with Pr, Nd or a noble gas.", "properties": {"valence offset": {"bar": "missed, with a mean error in a change of 0.92 eV, against a bar of 0.35 and 1.76 for predicting no change", "least_change_taken_as_resolved": "0.95 eV"}, "conduction offset": {"bar": "missed, with a mean error in a change of 0.70 eV, against a bar of 0.35 and 1.42 for predicting no change", "least_change_taken_as_resolved": "0.95 eV"}}}, "known_limit": "Our DFT code often warns that a k-mesh, which is shifted off Γ, lacks the crystal's symmetry. For 107 bulk crystals with that warning, the HSE06 gaps were within 0.1 eV of VASP's. Its effect on the slabs is untested.", "warnings": ["Spin–orbit coupling may close or invert Ge₂As₂Te₅'s gap, which these edges don't allow for, so they may be out by a few tenths of an eV.", "Nothing tests how far the two crystals would react in time, or whether this interface could be grown. Other faces, endings or oxygen contents can give very different values."], "substrate": {"formula": "Ge2As2Te5", "space_group": "P-3m1", "lattice_lengths_A": [4.111, 4.111, 16.885], "face": "(0001)", "cells_in_the_ending": 1, "outer_planes_before_relaxing": "Te, As at 1.5 Å", "on_the_relaxed_bare_face": "each element's outermost atom lies at a depth of 0.0 Å for Te, 1.5 Å for As and 5.1 Å for Ge", "hse06_gap_eV": 0.45, "r2scan_rvv10_gap_without_spin_orbit_coupling_eV": 0.33, "spin_orbit_coupling_included": true, "bare_ionisation_energy_eV": 4.76, "bare_electron_affinity_eV": 4.31}, "film": {"formula": "Al2O3", "space_group": "R-3c", "lattice_lengths_A": [4.749, 4.749, 12.952], "face": "(0001)", "cells_in_the_ending": 1, "outer_planes_before_relaxing": "Al, O₃ at 0.8 Å, Al at 1.7 Å, Al at 2.2 Å", "on_the_relaxed_bare_face": "each element's outermost atom lies at a depth of 0.0 Å for Al and 0.2 Å for O", "note": "The lattice lengths are the unstrained crystal's, and the bare levels the strained film's.", "hse06_gap_eV": 8.2, "r2scan_rvv10_gap_without_spin_orbit_coupling_eV": 7.18, "spin_orbit_coupling_included": false, "bare_ionisation_energy_eV": 7.57, "bare_electron_affinity_eV": -0.62}, "fit": "3 cells of Al₂O₃(0001) on 4 of Ge₂As₂Te₅(0001), with [1-100] along [11-20], in 58.5 Å² and 192 atoms; the film is strained by +0.0% and +0.0% in the plane and +0.1% along its normal", "values": {"valence_offset_eV": -1.91, "conduction_offset_eV": 5.83, "work_of_separation_J_per_m2": 0.5, "shortest_distance_across_A": 2.92, "interface_dipole_eV": 0.9, "alignment": "straddling (type I), with the lower conduction edge in Ge₂As₂Te₅ and the higher valence edge in Ge₂As₂Te₅"}, "standard_errors": {}, "definitions": {"valence_offset_eV": "The film's valence edge less the substrate's.", "conduction_offset_eV": "The film's conduction edge less the substrate's.", "work_of_separation_J_per_m2": "The energy to part the interface into two relaxed slabs, with the film still strained.", "shortest_distance_across_A": "The shortest distance between an atom of the substrate and one of the film.", "interface_dipole_eV": "How far joining raises the film's levels against the substrate's, from where a common vacuum level puts them."}, "search": ["the learned potential PET-MAD, with D3's dispersion, relaxed 32 placings, and has a work of separation of 0.60 J/m² for this one", "Ge₂As₂Te₅ ends, before relaxing and in one cell of its face, in Te, As at 1.5 Å", "Al₂O₃ ends, before relaxing and in one cell of its face, in Al, O₃ at 0.8 Å, Al at 1.7 Å, Al at 2.2 Å"], "other_endings": [], "bonding": "shortest distance across 2.92 Å (Al–Te, the film's atom first); contacts within 1.17 times their covalent radii and 0.7 Å of both atoms' shortest: Al–Te 5.1 per nm² at 2.92–2.94 Å", "structure": {"cell_A": [[8.222, 0.0, 0.0], [-4.111, 7.12, 0.0], [0.0, 0.0, 64.0]], "symbols": "Te As Te Ge Te Ge Te As Te Te As Te Ge Te Ge Te As Te Te As Te Ge Te Ge Te As Te Te As Te Ge Te Ge Te As Te Te As Te Ge Te Ge Te As Te Te As Te Ge Te Ge Te As Te Te As Te Ge Te Ge Te As Te Te As Te Ge Te Ge Te As Te Al O O O Al Al O O O Al Al O O O Al Al O O O Al Al O O O Al Al O O O Al Al O O O Al Al O O O Al Al O O O Al Al O O O Al Al O O O Al Al O O O Al Al O O O Al Al O O O Al Al O O O Al Al O O O Al Al O O O Al Al O O O Al Al O O O Al Al O O O Al Al O O O Al Al O O O Al Al O O O Al Al O O O Al", "substrate_atoms": 72, "positions_from_the_learned_potential_A": [[2.06, 1.19, 7.5], [0.0, 0.0, 9.06], [0.0, 2.37, 10.89], [2.06, 1.19, 12.59], [0.0, 0.0, 14.36], [-0.0, 2.37, 16.13], [2.06, 1.19, 17.83], [0.0, 0.0, 19.7], [-0.0, 2.37, 21.23], [2.06, 1.19, 24.37], [0.0, 0.0, 25.9], [-0.0, 2.37, 27.77], [2.06, 1.19, 29.47], [0.0, 0.0, 31.24], [-0.0, 2.37, 33.02], [2.03, 1.21, 34.74], [8.22, 0.0, 36.76], [0.16, 2.33, 38.18], [0.0, 4.75, 7.5], [-2.05, 3.56, 9.06], [-2.05, 5.94, 10.89], [-0.0, 4.75, 12.59], [-2.06, 3.56, 14.36], [-2.06, 5.93, 16.13], [-0.0, 4.75, 17.83], [-2.06, 3.56, 19.7], [-2.06, 5.93, 21.23], [-0.0, 4.75, 24.37], [-2.06, 3.56, 25.9], [-2.06, 5.93, 27.77], [-0.0, 4.75, 29.47], [-2.06, 3.56, 31.24], [-2.06, 5.93, 33.02], [-0.0, 4.75, 34.71], [5.96, 3.71, 36.52], [-2.17, 5.83, 38.18], [6.17, 1.19, 7.5], [4.11, 0.0, 9.06], [4.12, 2.37, 10.89], [6.17, 1.19, 12.59], [-0.0, 7.12, 14.36], [4.11, 2.37, 16.13], [6.17, 1.19, 17.83], [-0.0, 7.12, 19.7], [4.11, 2.37, 21.23], [6.17, 1.19, 24.37], [-0.0, 7.12, 25.9], [4.11, 2.37, 27.77], [6.17, 1.19, 29.47], [-0.0, 7.12, 31.24], [4.11, 2.37, 33.02], [6.16, 1.16, 34.74], [4.34, 0.09, 36.52], [4.11, 2.38, 38.08], [4.11, 4.75, 7.5], [2.06, 3.56, 9.06], [2.06, 5.94, 10.89], [4.11, 4.75, 12.59], [2.06, 3.56, 14.36], [2.06, 5.93, 16.13], [4.11, 4.75, 17.83], [2.06, 3.56, 19.7], [2.06, 5.93, 21.23], [4.11, 4.75, 24.37], [2.06, 3.56, 25.9], [2.06, 5.93, 27.77], [4.11, 4.75, 29.47], [2.06, 3.56, 31.24], [2.06, 5.93, 33.02], [4.14, 4.76, 34.73], [2.03, 3.31, 36.53], [2.01, 6.1, 38.18], [-2.73, 4.74, 56.5], [-2.69, 6.42, 56.31], [4.02, 3.94, 56.31], [2.81, 6.24, 56.31], [-4.1, 7.11, 55.43], [-1.36, 2.37, 55.16], [1.29, 0.73, 54.16], [6.95, 0.73, 54.16], [4.12, 5.64, 54.16], [-2.73, 4.74, 53.29], [-4.1, 7.11, 52.83], [4.23, 4.01, 51.98], [-1.47, 4.01, 51.98], [-2.73, 6.2, 51.99], [2.75, 4.74, 51.14], [-2.73, 4.74, 50.66], [4.01, 5.47, 49.82], [5.6, 3.09, 49.82], [6.86, 0.91, 49.82], [-4.1, 7.11, 48.98], [-1.36, 7.11, 48.5], [2.86, 6.38, 47.66], [-2.84, 6.39, 47.66], [0.01, 1.45, 47.66], [-2.73, 4.74, 46.82], [-4.1, 7.11, 46.34], [-1.47, 5.47, 45.5], [4.23, 5.47, 45.5], [5.49, 3.29, 45.5], [2.75, 4.74, 44.64], [5.48, 4.74, 44.17], [-2.64, 6.39, 43.34], [4.02, 3.99, 43.32], [2.76, 6.21, 43.34], [-4.1, 7.12, 42.32], [-1.35, 7.12, 42.06], [1.35, 0.68, 41.17], [6.96, 0.81, 41.17], [4.05, 5.61, 41.17], [-2.73, 4.78, 40.79], [1.38, 7.11, 56.5], [5.53, 1.67, 56.31], [-0.09, 6.31, 56.31], [2.81, 1.49, 56.31], [4.12, 2.37, 55.43], [2.75, 4.74, 55.16], [5.4, 3.11, 54.16], [2.84, 3.1, 54.16], [4.12, 0.89, 54.16], [1.38, 7.11, 53.29], [4.12, 2.37, 52.83], [0.12, 6.38, 51.98], [2.64, 6.39, 51.98], [5.49, 1.45, 51.99], [-1.36, 7.11, 51.14], [1.38, 7.11, 50.66], [4.01, 0.72, 49.82], [1.49, 5.47, 49.82], [2.75, 3.29, 49.82], [4.12, 2.37, 48.98], [-1.36, 2.37, 48.5], [2.86, 1.64, 47.66], [5.38, 1.64, 47.66], [4.12, 3.82, 47.66], [1.38, 7.11, 46.82], [4.12, 2.37, 46.34], [6.75, 0.72, 45.5], [4.23, 0.72, 45.5], [1.38, 5.66, 45.5], [-1.36, 7.11, 44.64], [1.38, 7.12, 44.17], [5.58, 1.64, 43.32], [-0.09, 6.38, 43.34], [2.76, 1.47, 43.32], [4.12, 2.37, 42.29], [-1.37, 2.38, 42.06], [5.45, 3.1, 41.15], [2.82, 3.15, 41.15], [4.09, 0.85, 41.15], [1.41, 7.1, 40.79], [1.38, 2.37, 56.5], [1.42, 4.04, 56.31], [-0.09, 1.56, 56.31], [-1.3, 3.87, 56.31], [0.01, 4.74, 55.43], [-1.36, 7.11, 55.16], [1.29, 5.48, 54.16], [-1.27, 5.48, 54.16], [0.01, 3.26, 54.16], [1.38, 2.37, 53.29], [0.01, 4.74, 52.83], [0.12, 1.64, 51.98], [2.64, 1.64, 51.98], [1.38, 3.82, 51.99], [-1.36, 2.37, 51.14], [1.38, 2.37, 50.66], [-0.1, 3.1, 49.82], [1.49, 0.72, 49.82], [-1.36, 5.66, 49.82], [0.01, 4.74, 48.98], [2.75, 4.74, 48.5], [-1.25, 4.01, 47.66], [1.27, 4.01, 47.66], [0.01, 6.2, 47.66], [1.38, 2.37, 46.82], [0.01, 4.74, 46.34], [2.64, 3.1, 45.5], [0.12, 3.09, 45.5], [1.38, 0.91, 45.5], [-1.36, 2.37, 44.64], [1.38, 2.36, 44.17], [1.48, 4.01, 43.35], [-0.09, 1.62, 43.34], [-1.36, 3.84, 43.34], [0.01, 4.74, 42.35], [2.75, 4.73, 42.06], [1.33, 5.45, 41.22], [-1.26, 5.53, 41.22], [-0.04, 3.24, 41.22], [1.35, 2.35, 40.79]], "relaxed_positions_A": [[2.06, 1.19, 7.5], [0.0, 0.0, 9.06], [0.0, 2.37, 10.89], [2.06, 1.19, 12.59], [0.0, 0.0, 14.36], [0.0, 2.37, 16.13], [2.06, 1.19, 17.83], [0.0, 0.0, 19.7], [0.0, 2.37, 21.23], [2.06, 1.19, 24.37], [0.0, 0.0, 25.9], [0.0, 2.37, 27.77], [2.06, 1.19, 29.47], [0.0, 0.0, 31.24], [0.0, 2.37, 33.02], [2.07, 1.2, 34.75], [8.23, 0.01, 36.85], [0.16, 2.32, 38.23], [0.0, 4.75, 7.5], [-2.05, 3.56, 9.06], [-2.05, 5.94, 10.89], [0.0, 4.75, 12.59], [-2.06, 3.56, 14.36], [-2.06, 5.93, 16.13], [0.0, 4.75, 17.83], [-2.06, 3.56, 19.7], [-2.06, 5.93, 21.23], [0.0, 4.75, 24.37], [-2.06, 3.56, 25.9], [-2.06, 5.93, 27.77], [0.0, 4.75, 29.47], [-2.06, 3.56, 31.24], [-2.06, 5.93, 33.02], [0.04, 4.73, 34.69], [5.93, 3.72, 36.52], [-2.14, 5.82, 38.22], [6.17, 1.19, 7.5], [4.11, 0.0, 9.06], [4.12, 2.37, 10.89], [6.17, 1.19, 12.59], [0.0, 7.12, 14.36], [4.11, 2.37, 16.13], [6.17, 1.19, 17.83], [0.0, 7.12, 19.7], [4.11, 2.37, 21.23], [6.17, 1.19, 24.37], [0.0, 7.12, 25.9], [4.11, 2.37, 27.77], [6.17, 1.19, 29.47], [0.0, 7.12, 31.24], [4.11, 2.37, 33.02], [6.18, 1.13, 34.75], [4.34, 0.11, 36.55], [4.15, 2.36, 38.12], [4.11, 4.75, 7.5], [2.06, 3.56, 9.06], [2.06, 5.94, 10.89], [4.11, 4.75, 12.59], [2.06, 3.56, 14.36], [2.06, 5.93, 16.13], [4.11, 4.75, 17.83], [2.06, 3.56, 19.7], [2.06, 5.93, 21.23], [4.11, 4.75, 24.37], [2.06, 3.56, 25.9], [2.06, 5.93, 27.77], [4.11, 4.75, 29.47], [2.06, 3.56, 31.24], [2.06, 5.93, 33.02], [4.16, 4.74, 34.73], [2.0, 3.31, 36.54], [2.05, 6.06, 38.22], [-2.73, 4.74, 56.51], [-2.69, 6.41, 56.32], [4.02, 3.93, 56.32], [2.82, 6.24, 56.32], [-4.1, 7.11, 55.44], [-1.36, 2.36, 55.17], [1.29, 0.73, 54.17], [6.96, 0.73, 54.17], [4.13, 5.63, 54.17], [-2.73, 4.74, 53.29], [-4.1, 7.11, 52.84], [4.23, 4.01, 51.99], [-1.47, 4.01, 51.99], [-2.73, 6.19, 51.99], [2.75, 4.74, 51.15], [-2.73, 4.74, 50.67], [4.01, 5.46, 49.83], [5.6, 3.09, 49.83], [6.86, 0.91, 49.83], [-4.1, 7.11, 48.99], [-1.36, 7.11, 48.51], [2.86, 6.38, 47.67], [-2.84, 6.38, 47.67], [0.01, 1.44, 47.67], [-2.73, 4.74, 46.83], [-4.1, 7.11, 46.35], [-1.47, 5.46, 45.51], [4.23, 5.46, 45.51], [5.49, 3.28, 45.51], [2.75, 4.74, 44.67], [5.49, 4.74, 44.2], [-2.64, 6.38, 43.33], [4.03, 4.0, 43.32], [2.76, 6.21, 43.33], [-4.1, 7.11, 42.34], [-1.34, 7.11, 42.08], [1.36, 0.67, 41.17], [6.98, 0.81, 41.17], [4.05, 5.61, 41.17], [-2.73, 4.76, 40.9], [1.38, 7.11, 56.51], [5.54, 1.67, 56.32], [-0.09, 6.31, 56.32], [2.82, 1.49, 56.32], [4.13, 2.36, 55.44], [2.75, 4.74, 55.17], [5.4, 3.1, 54.17], [2.84, 3.1, 54.17], [4.13, 0.88, 54.17], [1.38, 7.11, 53.29], [4.12, 2.36, 52.84], [0.12, 6.38, 51.99], [2.65, 6.38, 51.99], [5.49, 1.44, 51.99], [-1.36, 7.11, 51.15], [1.38, 7.11, 50.67], [4.01, 0.72, 49.83], [1.49, 5.46, 49.83], [2.75, 3.28, 49.83], [4.12, 2.36, 48.99], [-1.36, 2.36, 48.51], [2.86, 1.63, 47.67], [5.39, 1.64, 47.67], [4.12, 3.82, 47.67], [1.38, 7.11, 46.83], [4.12, 2.36, 46.35], [6.76, 0.72, 45.51], [4.23, 0.72, 45.51], [1.38, 5.65, 45.51], [-1.36, 7.11, 44.67], [1.39, 7.11, 44.2], [5.59, 1.63, 43.32], [-0.08, 6.38, 43.34], [2.76, 1.47, 43.32], [4.13, 2.36, 42.32], [-1.36, 2.37, 42.08], [5.46, 3.08, 41.16], [2.84, 3.16, 41.16], [4.08, 0.85, 41.16], [1.41, 7.1, 40.89], [1.38, 2.36, 56.51], [1.42, 4.04, 56.32], [-0.09, 1.56, 56.32], [-1.29, 3.86, 56.32], [0.01, 4.74, 55.44], [-1.36, 7.11, 55.17], [1.29, 5.48, 54.17], [-1.27, 5.47, 54.17], [0.02, 3.26, 54.17], [1.38, 2.36, 53.29], [0.01, 4.74, 52.84], [0.12, 1.63, 51.99], [2.65, 1.64, 51.99], [1.38, 3.82, 51.99], [-1.36, 2.36, 51.15], [1.38, 2.36, 50.67], [-0.1, 3.09, 49.83], [1.49, 0.72, 49.83], [-1.36, 5.65, 49.83], [0.01, 4.74, 48.99], [2.75, 4.74, 48.51], [-1.25, 4.01, 47.67], [1.27, 4.01, 47.67], [0.01, 6.19, 47.67], [1.38, 2.36, 46.83], [0.01, 4.74, 46.35], [2.64, 3.09, 45.51], [0.12, 3.09, 45.51], [1.38, 0.91, 45.51], [-1.36, 2.36, 44.67], [1.39, 2.36, 44.2], [1.48, 4.0, 43.34], [-0.08, 1.62, 43.33], [-1.36, 3.83, 43.34], [0.01, 4.74, 42.36], [2.75, 4.73, 42.08], [1.34, 5.43, 41.21], [-1.25, 5.53, 41.21], [-0.04, 3.24, 41.22], [1.37, 2.35, 40.89]], "largest_force_eV_per_A": 0.066}, "run_times": ["structure search with the learned potential PET-MAD and D3 (192 atoms): 395 s on 16 vCPUs (Intel Xeon).", "r²SCAN+rVV10 potentials and edges of a bulk crystal in our DFT code, 2 runs (9 to 10 atoms): 8 to 10 s each on 16 vCPUs (AMD EPYC, Intel Xeon).", "HSE06 band edges of a bulk crystal in our DFT code, 2 runs (9 to 10 atoms): 16 to 20 s each on 16 vCPUs (Intel Xeon).", "r²SCAN+rVV10 relaxation of a slab in our DFT code, 3 runs (72 to 192 atoms): 36 to 724 s each on 16 vCPUs (AMD EPYC).", "r²SCAN+rVV10 single point of a slab in our DFT code, 3 runs (72 to 192 atoms): 48 to 405 s each on 16 vCPUs (AMD EPYC)."]}